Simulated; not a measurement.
{"formula": "LaAu2O4", "space_group": "C2/c", "property": "phonon spectrum", "method": {"name": "harmonic phonons by finite displacements in r²SCAN", "program": "The DFT code for the forces and phonopy 4.13 for the interpolation, with our own scripts for the force constants and sums", "known_error": "In our tests of r²SCAN on magnetic insulators, mostly with a U, the highest optical frequency at Γ, without any longitudinal shift, was typically 1% from the measured one and at worst 35% (17 crystals), and the entropy, which lacks the spins' part, up to 22% too low (4)."}, "notes": ["The force constants are from frozen waves at 6 distinct wavevectors, on a superlattice that is at least 12 Å across.", "The LO–TO splitting is from Born charges and ε∞ found by perturbation theory with PBEsol+U, on the crystal as relaxed in PBEsol+U, with a U of 2.5 eV on Au, so the longitudinal modes and the highest frequency are less sure than the rest.", "The optical frequencies at Γ are without the shift of the longitudinal modes.", "The sums over the modes are given whether or not the crystal survives to each temperature, and leave out anharmonicity, thermal expansion and the spins' part.", "An instability between the calculated wavevectors could be missed, as could a weak one to a uniform strain.", "The Debye temperature is that of a Debye spectrum with the same mean frequency, and can lie far from the usual one, which rests on the sound waves.", "The dispersion's lines are in the reciprocal axes of the conventional cell, and run from Γ up to the wave that doubles the primitive cell. A point with * is interpolated, which is least sure for the lowest branches, and can make a real mode imaginary. At ζ = 0 the longitudinal modes have their shift for that direction.", "Wavevectors q are in the reciprocal axes of the conventional cell. After ≡ comes the shortest equivalent one.", "The values leave out spin–orbit coupling.", "The remaining notes are on the crystal's structure and ground state.", "r²SCAN can choose the wrong magnetic order, or give one to a crystal that really has none."], "caution": "The crystal's structure or ground state is in some doubt; see the notes after the results.", "structure": {"cell": {"a": 8.596, "b": 10.336, "c": 6.106, "beta": 133.32}, "sites": [["La", "4e", 0, 0.3755, 0.25], ["Au", "4a", 0, 0, 0], ["Au", "4c", 0.25, 0.25, 0], ["O", "8f", 0.1666, 0.1796, 0.2147], ["O", "8f", 0.1952, 0.4239, 0.0872]], "relaxed_in": "r²SCAN", "starting_structure": "a guess, made by putting other elements into another crystal's structure, and relaxing or resizing it with learned potentials"}, "values": {"has_imaginary_modes": false, "highest_frequency_cm-1": 592, "optical_frequencies_at_gamma_cm-1": [90, 91, 93, 101, 107, 111, 114, 124, 128, 133, 140, 145, 160, 163, 171, 201, 242, 248, 255, 302, 304, 317, 329, 340, 378, 390, 399, 408, 431, 443, 446, 523, 525, 526, 529, 539, 545, 559, 562], "highest_longitudinal_frequency_at_gamma_cm-1": 592, "frequencies_at_zone_boundary_cm-1": {"q = (1/2, 1/2, 1/2)": [56, 60, 69, 71, 75, 90, 100, 102, 106, 109, 113, 121, 127, 128, 143, 156, 162, 172, 201, 250, 273, 290, 296, 318, 326, 339, 350, 350, 371, 397, 398, 413, 433, 478, 512, 524, 527, 542, 548, 557, 561, 592], "q = (1, 0, 0) ≡ (0, 1, 0)": [61, 63, 67, 67, 86, 90, 100, 104, 105, 106, 107, 110, 124, 126, 142, 143, 159, 165, 256, 281, 288, 292, 300, 313, 316, 326, 333, 336, 366, 384, 403, 413, 422, 471, 505, 527, 535, 554, 555, 558, 559, 589], "q = (1/2, 1/2, 0)": [62, 62, 66, 67, 80, 88, 92, 101, 107, 110, 116, 122, 127, 137, 141, 155, 164, 172, 230, 247, 258, 271, 301, 314, 320, 334, 350, 358, 375, 405, 412, 429, 430, 465, 519, 533, 536, 544, 546, 547, 555, 570], "q = (0, 0, 1/2)": [65, 65, 73, 73, 82, 82, 96, 96, 98, 98, 111, 111, 131, 131, 158, 158, 162, 162, 248, 248, 266, 266, 308, 308, 331, 331, 339, 339, 384, 384, 393, 393, 480, 480, 517, 517, 543, 543, 545, 545, 564, 564], "q = (1, 0, 1/2)": [68, 68, 71, 71, 86, 86, 96, 96, 102, 102, 112, 112, 132, 132, 147, 147, 165, 165, 241, 241, 262, 262, 308, 308, 327, 327, 352, 352, 399, 399, 409, 409, 444, 444, 520, 520, 539, 539, 557, 557, 571, 571]}, "dispersion_cm-1": {"(ζ, 0, 0)": {"ζ = 0": [0, 0, 0, 90, 91, 93, 101, 107, 111, 124, 128, 129, 133, 140, 145, 163, 165, 171, 201, 242, 248, 255, 302, 304, 322, 337, 340, 390, 399, 408, 428, 435, 443, 446, 523, 525, 529, 529, 539, 547, 559, 562], "ζ = 1/2*": [46, 55, 76, 79, 84, 87, 90, 97, 99, 107, 118, 123, 139, 143, 145, 149, 162, 164, 236, 250, 261, 271, 291, 314, 327, 328, 354, 358, 371, 405, 409, 422, 449, 459, 518, 522, 539, 543, 545, 550, 558, 571], "ζ = 1": [61, 63, 67, 67, 86, 90, 100, 104, 105, 106, 107, 110, 124, 126, 142, 143, 159, 165, 256, 281, 288, 292, 300, 313, 316, 326, 333, 336, 366, 384, 403, 413, 422, 471, 505, 527, 535, 554, 555, 558, 559, 589]}, "(0, ζ, 0)": {"ζ = 0": [0, 0, 0, 90, 91, 95, 101, 107, 112, 114, 127, 128, 140, 140, 145, 160, 163, 182, 201, 242, 248, 255, 302, 304, 317, 329, 352, 378, 390, 400, 409, 431, 443, 452, 523, 525, 526, 539, 545, 559, 562, 587], "ζ = 1/2*": [28, 34, 75, 84, 92, 97, 98, 99, 103, 109, 119, 120, 127, 131, 137, 151, 163, 170, 238, 256, 264, 267, 304, 308, 314, 330, 340, 359, 385, 400, 407, 426, 426, 462, 515, 521, 528, 549, 551, 557, 565, 586], "ζ = 1": [61, 63, 67, 67, 86, 90, 100, 104, 105, 106, 107, 110, 124, 126, 142, 143, 159, 165, 256, 281, 288, 292, 300, 313, 316, 326, 333, 336, 366, 384, 403, 413, 422, 471, 505, 527, 535, 554, 555, 558, 559, 589]}, "(0, 0, ζ)": {"ζ = 0": [0, 0, 0, 90, 91, 93, 101, 108, 111, 123, 124, 128, 133, 140, 145, 160, 171, 171, 201, 242, 248, 255, 302, 304, 329, 334, 340, 390, 395, 399, 408, 443, 446, 451, 523, 525, 529, 539, 542, 547, 559, 562], "ζ = 1/4*": [33, 36, 73, 81, 90, 90, 97, 97, 107, 112, 112, 114, 132, 143, 150, 154, 165, 168, 230, 237, 250, 270, 300, 312, 330, 330, 343, 360, 385, 398, 402, 410, 462, 476, 519, 522, 533, 541, 546, 548, 557, 567], "ζ = 1/2": [65, 65, 73, 73, 82, 82, 96, 96, 98, 98, 111, 111, 131, 131, 158, 158, 162, 162, 248, 248, 266, 266, 308, 308, 331, 331, 339, 339, 384, 384, 393, 393, 480, 480, 517, 517, 543, 543, 545, 545, 564, 564]}}, "density_of_states": {"bin_width_cm-1": 40, "percent_of_modes": [1, 8, 18, 11, 5, 2, 7, 6, 8, 6, 6, 3, 3, 12, 4]}, "mean_frequency_cm-1": 281, "mean_frequency_by_element_cm-1": {"La": 127, "Au": 132, "O": 394}, "debye_temperature_of_the_mean_frequency_K": 539, "widest_gap_cm-1": 21, "branch_groups": [{"branches": 18, "range_cm-1": [0, 184], "kinetic_energy_percent": {"Au": 61, "La": 32}}, {"branches": 16, "range_cm-1": [201, 484], "kinetic_energy_percent": {"O": 95}}, {"branches": 8, "range_cm-1": [505, 592], "kinetic_energy_percent": {"O": 94}}], "zero_point_energy_meV_per_atom": 52.3, "vibrational_free_energy_meV_per_atom": {"50 K": 52, "100 K": 49, "200 K": 35, "298 K": 13, "600 K": -94, "1000 K": -294}, "vibrational_entropy_J_per_K_mol_atoms": {"50 K": 2.8, "100 K": 8.3, "200 K": 18.0, "298 K": 25.7, "600 K": 41.4, "1000 K": 53.7}, "isochoric_heat_capacity_J_per_K_mol_atoms": {"50 K": 5.3, "100 K": 10.7, "200 K": 17.5, "298 K": 20.7, "600 K": 23.7, "1000 K": 24.5}, "isochoric_specific_heat_at_298_K_J_per_g_K": 0.243, "mean_on_site_force_constant_N_per_m": {"La": 151, "Au": 326, "O": 162}, "rms_displacement_along_one_axis_at_298_K_Å": {"La": 0.077, "Au": 0.073, "O": 0.09}, "rms_displacement_along_one_axis_at_0_K_Å": {"La": 0.034, "Au": 0.03, "O": 0.057}, "rms_displacement_by_axis_at_298_K_Å": {"La": {"a": 0.078, "b": 0.074, "c": 0.076}, "Au": {"a": 0.075, "b": 0.069, "c": 0.075}, "O": {"a": 0.091, "b": 0.082, "c": 0.089}}}, "ground_state": {"method": "r²SCAN", "program": "dft", "energy_above_hull_meV_per_atom": 56, "magnetic_order": "antiferromagnetic"}, "notes_on_the_results": {"notes": ["The zone's boundary is listed only where a wave doubles the cell. The softest mode there has 44% of its kinetic energy on La, 43% on Au and 13% on O. Au moves furthest.", "The forces are those of its calculated antiferromagnetic order at 0 K.", "The remaining notes are on the crystal's structure and ground state.", "Without a U, the gap in r²SCAN of a compound with moments on an open d shell can be several times too narrow."]}, "run_times": {"this_property": ["r²SCAN single point, 110 runs (spin-polarised): from 53 s (14 atoms, 256 k-points) to 5.9 min (28 atoms, 128 k-points) on 16 vCPUs (Intel Xeon), summing to 4.1 h.", "PBEsol+U single point, 4 runs (14 atoms, spin-polarised): from 16 s (3×3×3 k-mesh, light settings) to 22 s (48 k-points) on 4 vCPUs (Intel Xeon), summing to 77 s.", "PBEsol+U single point, 2 runs (14 atoms, spin-polarised): 19 s (6×6×6 k-mesh) and 27 s (192 k-points) on 16 vCPUs (Intel Xeon).", "PBEsol+U search for the lowest filling of the orbitals, 2 runs (14 atoms, 16 k-points, spin-polarised, light settings): 12 to 17 s each on 4 vCPUs (Intel Xeon).", "PBEsol+U relaxation (14 atoms, 5×5×5 k-mesh, spin-polarised, 7 steps): 59 s on 16 vCPUs (Intel Xeon).", "PBEsol+U single point with band energies, 2 runs (14 atoms, 192 k-points, spin-polarised): 23 s (bands at 76 k-points) and 57 s (bands at 347 k-points) on 16 vCPUs (Intel Xeon).", "PBEsol+U DFPT permittivity and Born charges with their ground state (14 atoms, 192 k-points, further k-points of its own for the field's response, spin-polarised): 3.1 min on 16 vCPUs (Intel Xeon).", "phonopy, phonon spectrum and thermal properties from given force constants (14 atoms): 6 s on 4 vCPUs (AMD EPYC).", "phonopy, phonon density of states from given force constants (14 atoms): 4 s on 4 vCPUs (AMD EPYC).", "phonopy, phonon dispersion from given force constants (14 atoms): 2 s on 4 vCPUs (AMD EPYC).", "Together these used 67 vCPU-hours."]}}